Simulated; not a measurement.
{"formula": "Ba2PdIn", "space_group": "R3m", "property": "Bader charges", "method": {"name": "r²SCAN+rVV10, with Bader's analysis of the density", "program": "our DFT code", "known_error": "In our tests on over 100 crystals, our DFT code's and VASP's mean charges of an element differed by 0.01 e in the median, and by about 0.3 e at most, in perchlorates, where our DFT code's match a calculation with all the electrons."}, "notes": ["Sites are numbered by element in the order of the structure's list, and are given only where an element's atoms differ by 0.05 e or more.", "A Bader charge is not an oxidation state: in a salt it's usually smaller, and in an alloy it also counts how the atoms share the space.", "Our own script averages the atoms' charges, and gives any maximum of the density on a bond between two like atoms of a non-metal or metalloid to those atoms.", "The remaining notes are on the crystal's structure and ground state.", "r²SCAN+rVV10 can give a metal moments that are too large, or that the real one lacks, and can choose the wrong order."], "caution": "Some of these results are doubtful; see the notes after them.", "structure": {"cell": {"a": 4.765, "c": 24.794}, "sites": [["Ba", "3a", 0, 0, 0], ["Ba", "3a", 0, 0, 0.1721], ["Pd", "3a", 0, 0, 0.4174], ["In", "3a", 0, 0, 0.7531]], "relaxed_in": "r²SCAN+rVV10", "starting_structure": "a guess, made by putting other elements into a known structure and scaling its cell"}, "values": {"mean_charges_e": null}, "ground_state": {"method": "r²SCAN+rVV10", "program": "our DFT code", "energy_above_hull_meV_per_atom": 78, "magnetic_order": "ferromagnetic", "kind_of_order_is_decided_in_this_method": false}, "notes_on_the_results": {"notes": ["A run for this analysis departs from the ground state's: a moment differs by 0.18 μB. So one of the two isn't converged, or they are in different states. For that reason its figures, which follow, don't count as the crystal's values.", "Bader charges, in e, as each element's mean: Ba +0.89, Pd −1.21 and In −0.56.", "Where an element's atoms differ, their charges by site are: Ba1 +0.86 and Ba2 +0.91.", "The atoms' regions have mean volumes, in Å³, of: Ba 46.3, Pd 32.8 and In 37.0.", "The remaining notes are on the crystal's structure and ground state.", "The magnetic order is undecided, since a rougher run with opposed spins, which are slight within the atomic spheres, ended near or below parallel spins and wasn't followed up."]}, "run_times": {"this_property": ["Our DFT code, r²SCAN+rVV10 single point with Bader charges (4 atoms, 1,372 k-points, spin-polarised): 97 s on 16 vCPUs (AMD EPYC)."]}}